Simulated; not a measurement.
{"formula": "Cr2SbS2", "space_group": "P2_1/m", "property": "magnetic ground state among collinear orders", "method": {"name": "r²SCAN", "program": "dft", "known_error": "On metals of V to Ni other than oxides and halides in our tests, it told rightly whether a magnet has a net moment or is an antiferromagnet in 82 of 96, made strong magnets' net moments 14% too large on average, and gave moments to 13 of 22 that have no magnetic order. Its competing phases and elements may have used any of our builds. Put on one zero, their energies agreed within 0.13 meV per atom in nine of ten, but about one magnetic run in fifty ended in another state."}, "notes": ["The moments are spins alone, and a site's is that within a sphere whose radius is about 0.4 of its atom's shortest bond.", "A label such as Cr1 counts that element's sites, in the structure's order.", "The values with spin–orbit coupling rest on a further run, with no atom moved and the spins started along c. All the others leave it out.", "Plain r²SCAN's moments in the antiferromagnetic metals that we tested were about right where the measured ones are large, but 1 to 2 μB too high where those are about 2 μB or less. Plain r²SCAN also gives moments, small or large, to many metals that have no magnetic order.", "r²SCAN's large moments on Cr made several metals' volumes over 5% too large in our tests."], "caution": "Some of these results are doubtful; see the notes after them.", "values": {"magnetic_order": "antiferromagnetic", "kind_of_order_is_decided_in_this_method": true, "net_moment_μB_per_formula_unit": 0.0, "site_moments_μB": {"Cr1": [2.6, -2.6], "Cr2": [2.6, -2.6], "Sb": [0.05, -0.05], "S2": [0.04, -0.04]}, "with_spin_orbit": {"sizes_of_spin_moments_μB": {"Cr": 2.59}}, "without_it_on_the_same_k_points": {"sizes_of_spin_moments_μB": {"Cr": 2.59}}, "list_of_orders": [{"order": "the ground state's order (spins opposed in all of the Cr2–Cr2 pairs at 3.02 Å, none of the Cr1–Cr2 pairs at 3.28 Å and all of the Cr2–Cr2 pairs at 4.60 Å)", "energy_meV_per_magnetic_atom": -122}, {"order": "spins opposed in all of the Cr2–Cr2 pairs at 3.02 Å, all of the Cr1–Cr2 pairs at 3.28 Å and all of the Cr2–Cr2 pairs at 4.60 Å", "energy_meV_per_magnetic_atom": -115}, {"order": "spins opposed in all of the Cr2–Cr2 pairs at 3.02 Å, none of the Cr1–Cr2 pairs at 3.28 Å and none of the Cr2–Cr2 pairs at 4.60 Å", "energy_meV_per_magnetic_atom": -105}, {"order": "parallel spins", "energy_meV_per_magnetic_atom": 0}]}, "structure": {"cell": {"a": 6.621, "b": 3.546, "c": 8.818, "beta": 106.58}, "sites": [["Cr", "2e", 0.1385, 0.25, 0.1402], ["Cr", "2e", 0.3287, 0.25, 0.5263], ["Sb", "2e", 0.9879, 0.25, 0.6446], ["S", "2e", 0.489, 0.25, 0.3228], ["S", "2e", 0.7804, 0.25, 0.0012]], "relaxed_in": "r²SCAN", "starting_structure": "a guess, made by putting other elements into another crystal's structure, and relaxing or resizing it with learned potentials"}, "ground_state": {"method": "r²SCAN", "program": "dft", "energy_above_hull_meV_per_atom": 108}, "notes_on_the_results": {"notes": ["By their coarse meshes of k-points, the list's energies can be several meV off.", "Spins are opposed in all of the Cr2–Cr2 pairs at 3.02 Å and in all of the Cr1–Cr1 pairs at 3.17 Å. The spins form alternating (010) layers, 1.8 Å apart.", "This is the lowest state found from 40 collinear starts. The list's distances and energies, per Cr, are from rougher runs with fewer k-points, on one structure close to the final one. With the two compared states relaxed and with the full k-points, this state lies 56 meV per Cr below parallel spins. The list leaves out further states, from −104 up."]}}